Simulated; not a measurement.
{"subject": "Segregation of P to the Σ3 (110) twist boundary of Mo (bcc)", "series": ["Guests at the Σ3 (110) twist boundary of Mo (bcc), in which the guest changes", "P at the grain boundaries of Mo (bcc), in which the boundary changes", "P at the Σ3 (110) twist boundary of bcc metals, in which the host changes"], "method": "Plane-wave PAW r²SCAN, at a cutoff of 450 eV, with no spin–orbit coupling, zero-point energy or entropy. The periodic cell has 156 sites and one guest for every 0.84 nm² of the boundary, 9.5 Å from its images. Its size is fixed, and its second boundary, whose atoms are held, is 15.6 Å away. The learned potential PET-MAD proposed forms at the boundary from 72 starts. r²SCAN relaxed 8 of those forms, mostly the likeliest to be lowest. The perfect crystal, in a cell of 128 sites, was searched likewise. The starts had the guest both on sites and in holes, and an atom that it replaces goes to the perfect crystal. The boundary has more symmetry than the whole cell, so some of the forms that were relaxed may be near copies. Only the lowest of any that match is listed. A guest beside a vacancy wasn't tried, and a large one may lie lower there. Relaxations ran to 0.015 eV/Å, looser than the program's default, on 4 k-points with a Gaussian smearing of 0.25 eV. Each energy is a single point on 23 k-points, at a smearing of 0.15 eV, with a search for lower electronic states, extrapolated to no smearing. In those the program solves a few k-points and interpolates to the rest, which isn't its default, and the search's trials take a coarser mesh. The other cells' meshes are about as dense. The other methods are such single points on r²SCAN's lowest structures, scaled to their own volume of Mo: PBEsol (300 eV, lengths × 0.9932) and RPBE (300 eV, lengths × 1.008). Neighbours are an element's atoms up to 1.25 times as far as its nearest. A segregation energy is a form's energy less that of the guest's lowest form in the perfect crystal, so a negative one means that the boundary binds it. Whether the guest would dissolve or precipitate isn't tested.", "known_errors": "In our tests on 14 cases in metals, twice the area moved the lowest segregation energy by 0.04 eV on average (6% of the mean size, and at most 0.20 eV), and the change in the work of separation by 0.05 eV on average (5% of the mean size, and at most 0.39 eV). Harder searches on other potentials found a form over 0.05 eV lower, in the bulk or at the boundary, in none of 40 random cases, and on the faces in 1 of 40.", "lab_check": "This sort missed its lab check, of segregation energies in metals. Differences between guests' enthalpies in one metal were off by 0.43 eV, or 139% of their measured size. The median of three of our higher-energy boundaries stood for a polycrystal. Ours is the lowest site's energy at 0 K, while a measurement is made hot, and averages over many sites.", "clean_boundary": {"method": "r²SCAN", "crystal": "bcc", "sigma": 3, "disorientation_deg": 60.0, "energy_J_m2": 0.673, "excess_volume_A": 0.07, "work_of_separation_J_m2": 5.39, "roomiest_hole_radius_A": 1.93, "roomiest_hole_radius_in_the_bulk_A": 1.76, "repeat_in_coincidence_cells": 1, "found_by": "A search of 2,604 trials on interatomic potentials, ranked by the learned PET-MAD, varied the grains' slide, the boundary's number of atoms and its repeat, at the crystal's composition. r²SCAN relaxed the lowest candidates, and this is the lowest of those that ended soundly, or the simplest that ties with it."}, "in_the_perfect_crystal": [{"form": "in place of Mo", "r²SCAN": {"site_without_the_guest": {"neighbours": "14 Mo at a mean 2.91 Å", "Voronoi_volume_A3": 15.6}, "guest_to_neighbours_A": {"Mo": [2.72, 2.72, 2.72, 2.72, 2.72, 2.72, 2.72, 2.72, 3.14, 3.14, 3.14, 3.14, 3.14, 3.14]}, "guest_Voronoi_volume_A3": 15.5, "largest_move_of_the_host_A": 0.01, "guest_Bader_charge_e": -1.04}}], "at_the_boundary": [{"form": "in place of Mo, 1.2 Å from the plane", "r²SCAN": {"site_without_the_guest": {"neighbours": "13 Mo at a mean 2.89 Å", "Voronoi_volume_A3": 15.8}, "guest_to_neighbours_A": {"Mo": [2.57, 2.62, 2.63, 2.68, 2.69, 2.69, 2.77, 2.8, 2.99, 3.04, 3.1]}, "guest_Voronoi_volume_A3": 15.2, "largest_move_of_the_host_A": 0.17, "guest_Bader_charge_e": -1.06, "segregation_energy_eV": -0.43}}, {"form": "in place of Mo, 1.1 Å from the plane (the roomiest site)", "r²SCAN": {"site_without_the_guest": {"neighbours": "14 Mo at a mean 2.93 Å", "Voronoi_volume_A3": 16.1}, "guest_to_neighbours_A": {"Mo": [2.69, 2.69, 2.69, 2.69, 2.7, 2.7, 2.76, 2.8, 3.12, 3.12, 3.13, 3.17, 3.19, 3.33]}, "guest_Voronoi_volume_A3": 15.6, "largest_move_of_the_host_A": 0.12, "guest_Bader_charge_e": -1.03, "segregation_energy_eV": -0.04}}, {"form": "in place of Mo, 3.4 Å from the plane (the tightest site)", "r²SCAN": {"site_without_the_guest": {"neighbours": "14 Mo at a mean 2.90 Å", "Voronoi_volume_A3": 15.5}, "guest_to_neighbours_A": {"Mo": [2.66, 2.66, 2.72, 2.72, 2.73, 2.73, 2.73, 2.74, 3.05, 3.05, 3.15, 3.15, 3.16, 3.16]}, "guest_Voronoi_volume_A3": 15.3, "largest_move_of_the_host_A": 0.05, "guest_Bader_charge_e": -1.02, "segregation_energy_eV": 0.03}}], "lowest_form": {"segregation_energy_eV": {"r²SCAN": -0.43, "PBEsol": -0.38, "RPBE": -0.41}, "agreement": "The methods agree on the sign. In r²SCAN, PBEsol and RPBE the boundary binds the guest. They span 0.05 eV, or 12% of the largest."}, "cohesion": {"method": "The cell is parted at the weakest cut that was found for the clean boundary (others may be as weak) by 13 Å of vacuum, with a dipole correction, and relaxed. The change in the work of separation is the guest's energy on the faces less that in its lowest form at the boundary (Rice and Wang's measure), so a positive one strengthens it and a negative one embrittles it. This is ideal brittle parting, with no plasticity, and it matters only as far as the guest gathers there. r²SCAN relaxed 2 of the potential's forms on the faces.", "lab_check": "This sort passed its lab check, of the sign of a guest's effect on cohesion in metals. Most of those measurements are loose, and the size of the change is unchecked.", "with_the_guest_in_its_lowest_form_on_or_just_under_either_face": {"form": "added, 1.7 Å beyond the outermost plane of a face", "r²SCAN": {"guest_to_neighbours_A": {"Mo": [2.37, 2.37, 2.73, 2.74]}, "largest_move_of_the_host_A": 0.11, "guest_Bader_charge_e": -0.84, "change_in_work_function_eV": 0.19, "segregation_energy_eV": -2.46}, "change_in_work_of_separation_eV_per_guest": {"r²SCAN": -2.03, "PBEsol": -1.68, "RPBE": -1.93}, "at_this_coverage": {"r²SCAN": {"J_m2": -0.39, "percent_of_the_clean_work": -7.2}}, "agreement": "The methods agree on the sign. In r²SCAN, PBEsol and RPBE it lowers the work of separation of the boundary. They span 0.35 eV, or 17% of the largest."}, "with_the_guest_left_where_that_cut_finds_it": {"form": "in place of Mo, in the outermost plane of a face", "r²SCAN": {"site_without_the_guest": {"neighbours": "10 Mo at a mean 2.86 Å"}, "guest_to_neighbours_A": {"Mo": [2.64, 2.64, 2.67, 2.67, 2.69, 2.69, 3.04, 3.04, 3.18, 3.19]}, "largest_move_of_the_host_A": 0.07, "guest_Bader_charge_e": -1.04, "change_in_work_function_eV": -0.07, "segregation_energy_eV": -2.02}, "change_in_work_of_separation_eV_per_guest": {"r²SCAN": -1.59, "PBEsol": -1.44, "RPBE": -1.47}, "at_this_coverage": {"r²SCAN": {"J_m2": -0.3, "percent_of_the_clean_work": -5.6}}, "agreement": "The methods agree on the sign. In r²SCAN, PBEsol and RPBE it lowers the work of this parting, which isn't the easiest. They span 0.15 eV, or 9% of the largest."}}, "structure": {"about": "The lowest form at the boundary, relaxed in r²SCAN, in Å, from the guest outwards. The boundary is normal to z.", "cell": [[7.718, 5.457, 0.0], [-7.718, 5.457, 0.0], [-1.294, -1.03, 29.101]], "atoms": "P 0.00 0.00 0.00; Mo -1.21 0.91 -2.08; Mo -2.47 -0.88 0.13; Mo 1.37 -0.90 -2.05; Mo 1.28 -0.14 2.35; Mo 0.06 2.68 0.13; Mo 0.08 -2.68 0.15; Mo 2.63 0.86 0.20; Mo -1.22 0.82 2.39; Mo -1.20 -1.81 -2.05; Mo 1.36 1.81 -2.03; Mo -2.49 1.84 0.13; Mo 2.68 -1.87 0.19; Mo -1.26 -1.94 2.47; Mo 1.36 2.62 2.52; Mo 1.35 -2.88 2.50; Mo 0.08 -0.01 -4.29; Mo -3.79 -0.01 -2.04; Mo -1.21 3.64 -2.06; Mo -2.48 -3.61 0.14; Mo 1.36 -3.64 -2.04; Mo 3.94 0.00 -2.05; Mo -1.23 3.55 2.43; Mo -3.80 -1.01 2.48; Mo 3.90 -1.01 2.50; Mo 0.06 -1.01 4.67; Mo -3.81 1.71 2.50; Mo 3.88 1.69 2.48; Mo 0.05 1.71 4.67; Mo -2.50 -0.91 -4.28; Mo 0.07 2.72 -4.28; Mo 0.08 -2.74 -4.28; Mo -3.78 2.72 -2.06; Mo 2.65 0.90 -4.27; Mo -5.08 0.88 0.21; Mo 1.36 4.54 -2.04; Mo 3.93 2.72 -2.05; Mo -2.51 1.82 -4.28; Mo 5.24 -0.89 0.15; Mo -2.51 -0.10 4.68; Mo 2.65 -1.83 -4.27; Mo -1.23 -4.64 2.44; Mo -5.09 -1.85 0.21; Mo 2.61 0.80 4.68; Mo 2.61 -1.91 4.68; Mo -2.51 2.61 4.68; Mo 0.05 -3.75 4.70; Mo -2.52 -2.84 4.68; Mo 2.64 3.62 -4.26; Mo 0.05 4.45 4.70; Mo -1.21 0.90 -6.51; Mo -5.07 0.90 -4.27; Mo 1.36 -0.92 -6.51; Mo 5.22 -0.91 -4.27; Mo -6.36 -0.13 2.51; Mo -1.21 -1.83 -6.51; Mo 6.51 0.91 -2.05; Mo 1.37 1.81 -6.51; Mo 0.08 5.45 -4.28; Mo -5.08 0.80 4.70; Mo 5.23 1.83 -4.26; Mo 5.20 -0.11 4.69; Mo 1.34 -0.11 6.90; Mo -1.23 0.81 6.90; Mo -5.08 -1.93 4.70; Mo -1.23 -1.92 6.90; Mo 1.34 2.62 6.91; Mo -3.78 -0.01 -6.50; Mo -1.21 3.63 -6.50; Mo 1.37 -3.65 -6.50; Mo 1.34 -2.83 6.91; Mo 3.93 -0.01 -6.50; Mo -7.65 -0.01 0.15; Mo -1.23 3.53 6.90; Mo -3.80 -1.01 6.91; Mo 3.92 -1.01 6.90; Mo -3.79 2.72 -6.51; Mo 1.36 4.53 -6.51; Mo -3.80 1.72 6.91; Mo 3.93 2.72 -6.51; Mo 3.92 1.72 6.91; Mo -1.23 -4.65 6.91; Mo 0.08 -0.02 -8.74; Mo -2.50 -0.92 -8.74; Mo 0.08 2.71 -8.74; Mo 0.08 -2.75 -8.74; Mo 2.65 0.89 -8.75; Mo 0.06 -1.01 9.14; Mo 6.51 0.90 -6.51; Mo -2.50 1.81 -8.74; Mo 0.06 1.72 9.14; Mo 2.65 -1.83 -8.74; Mo -6.37 -0.11 6.91; Mo -2.51 -0.10 9.15; Mo 2.63 0.81 9.14; Mo 2.63 -1.91 9.14; Mo 2.65 3.62 -8.74; Mo -2.51 2.63 9.15; Mo 0.06 -3.74 9.14; Mo -2.51 -2.83 9.15; Mo -5.07 0.89 -8.75; Mo 0.06 4.45 9.14; Mo 5.22 -0.92 -8.74; Mo 0.08 5.44 -8.74; Mo 5.22 1.81 -8.74; Mo -5.08 0.82 9.14; Mo 5.21 -0.10 9.15; Mo -5.08 -1.91 9.14; Mo -1.21 0.89 -10.96; Mo 1.36 -0.93 -10.97; Mo -1.21 -1.84 -10.96; Mo 1.36 1.80 -10.97; Mo 1.35 -0.09 11.36; Mo -1.22 0.82 11.37; Mo -1.22 -1.91 11.37; Mo -1.21 3.62 -10.96; Mo -3.78 -0.02 -10.97; Mo 1.36 -3.66 -10.97; Mo 3.93 -0.02 -10.97; Mo 1.35 2.64 11.36; Mo 1.35 -2.82 11.36; Mo -3.78 2.71 -10.97; Mo 1.36 4.53 -10.97; Mo 3.93 2.71 -10.97; Mo -1.22 3.55 11.37; Mo -3.79 -1.01 11.37; Mo 3.92 -1.01 11.37; Mo -3.79 1.72 11.37; Mo 3.92 1.72 11.37; Mo -1.22 -4.64 11.37; Mo 6.51 0.89 -10.96; Mo -6.37 -0.09 11.36; Mo 0.06 -0.04 -13.17; Mo -2.49 -0.92 -13.17; Mo 0.06 2.68 -13.17; Mo 0.06 -2.77 -13.17; Mo -2.49 1.81 -13.17; Mo 2.65 0.90 -13.24; Mo 0.08 -1.00 13.57; Mo 2.65 -1.83 -13.24; Mo 0.08 1.72 13.57; Mo 2.63 0.84 13.56; Mo -2.50 -0.10 13.63; Mo 2.63 -1.89 13.56; Mo 2.65 3.63 -13.24; Mo 0.08 -3.73 13.57; Mo -2.50 2.63 13.63; Mo -2.50 -2.83 13.63; Mo 5.23 -0.92 -13.17; Mo -5.07 0.90 -13.24; Mo 0.06 5.41 -13.17; Mo 0.08 4.45 13.57; Mo 5.23 1.81 -13.17; Mo -5.08 0.84 13.56; Mo 5.21 -0.10 13.63; Mo -5.08 -1.89 13.56"}, "run_times": ["relaxations with the learned potential PET-MAD, which propose the guest's sites, 3 runs (128 to 156 atoms): 111 to 202 s each on 16 vCPUs (AMD EPYC).", "r²SCAN relaxation, 15 runs (128 to 157 atoms): 177 to 1,976 s each on 8 vCPUs (AMD EPYC, AMD EPYC 9755, Intel Xeon).", "r²SCAN single point, with a search for lower electronic states, in the DFT code, 9 runs (128 to 156 atoms): 340 to 2,034 s each on 16 vCPUs (AMD EPYC, Intel Xeon).", "r²SCAN single point, with a search for lower electronic states, in the DFT code, 2 runs (128 to 156 atoms): 34 to 82 s each on one H200.", "PBEsol stresses of the perfect crystal, for its lattice, in the DFT code (1 atoms): 5 s on 16 vCPUs (AMD EPYC).", "PBEsol single point, with a search for lower electronic states, in the DFT code, 3 runs (128 to 156 atoms): 23 to 29 s each on one H200.", "PBEsol single point, with a search for lower electronic states, in the DFT code, 2 runs (128 to 156 atoms): 144 to 823 s each on 16 vCPUs (AMD EPYC).", "RPBE stresses of the perfect crystal, for its lattice, in the DFT code (1 atoms): 4 s on 16 vCPUs (AMD EPYC).", "RPBE single point, with a search for lower electronic states, in the DFT code, 3 runs (128 to 156 atoms): 16 to 30 s each on one H200.", "RPBE single point, with a search for lower electronic states, in the DFT code, 2 runs (128 to 156 atoms): 100 to 687 s each on 16 vCPUs (AMD EPYC, Intel Xeon).", "r²SCAN relaxation (156 atoms): 14 s on one H200.", "r²SCAN relaxation, 3 runs (156 to 157 atoms): 295 to 634 s each on 16 vCPUs (AMD EPYC, Intel Xeon).", "r²SCAN single point, with a search for lower electronic states, in the DFT code, in which at least one calculation stopped for want of memory, 2 runs: 174 to 231 s each on 16 vCPUs (Intel Xeon).", "r²SCAN single point, with a search for lower electronic states, in the DFT code, 2 runs (156 to 157 atoms): 1,127 to 1,851 s each on 32 vCPUs (AMD EPYC, Intel Xeon).", "PBEsol single point, with a search for lower electronic states, in the DFT code, 2 runs (156 to 157 atoms): 34 to 35 s each on one H100.", "RPBE single point, with a search for lower electronic states, in the DFT code, 2 runs (156 to 157 atoms): 33 to 47 s each on one H100."]}